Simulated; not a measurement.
{"formula": "GePO3F", "space_group": "P2_1/c", "property": "phonon spectrum", "method": {"name": "harmonic phonons by finite displacements in r²SCAN+rVV10", "program": "The DFT code for the forces and phonopy 4.13 for the dynamical matrices, with our own scripts for the force constants, their interpolation and the sums", "known_error": "In our tests of r²SCAN on insulators without moments, the highest optical frequency at Γ, without any longitudinal shift, was typically 1.3% from the measured one (91 crystals) and the entropy at 298 K 1.2% (62), with nine in ten within about 6 and 4%, but one soft polar mode was 30% too low. Those tests had phonopy's usual interpolation, and not this one, which hasn't been tested against measurement. It's least sure for the softest sound waves, which it can make too stiff or too soft, and so for the displacements, above all in layers, chains or molecules."}, "notes": ["The force constants are from frozen waves at 8 distinct wavevectors, on a superlattice that is at least 8 Å across. One further wave was calculated apart, and the interpolation doesn't use it.", "The LO–TO splitting is from Born charges and ε∞ found by perturbation theory with r²SCAN.", "The optical frequencies at Γ are without the shift of the longitudinal modes.", "The sums over the modes are given whether or not the crystal survives to each temperature, and leave out anharmonicity and thermal expansion.", "An instability between the calculated wavevectors could be missed, as could a weak one to a uniform strain.", "The Debye temperature is that of a Debye spectrum with the same mean frequency, and can lie far from the usual one, which rests on the sound waves.", "Wavevectors q are in the reciprocal axes of the conventional cell.", "The remaining notes are on the crystal's structure and ground state.", "The gap in r²SCAN+rVV10 is typically 20 to 30% too narrow, by our tests."], "caution": "Some of these results are doubtful; see the notes after them.", "structure": {"cell": {"a": 4.5, "b": 12.411, "c": 6.158, "beta": 100.85}, "sites": [["Ge", "4e", -0.0003, 0.133, 0.2981], ["P", "4e", 0.4044, 0.6485, 0.8403], ["O", "4e", 0.2135, 0.7317, 0.6985], ["O", "4e", 0.2344, 0.5812, 0.9838], ["O", "4e", 0.2976, 0.1944, 0.5375], ["F", "4e", 0.4883, 0.5675, 0.6695]], "relaxed_in": "r²SCAN+rVV10", "starting_structure": "a guess, made by putting other elements into another crystal's structure, and relaxing or resizing it with learned potentials"}, "values": {"has_imaginary_modes": false, "highest_frequency_cm-1": 1216, "optical_frequencies_at_gamma_cm-1": [42, 52, 60, 75, 77, 89, 95, 112, 116, 122, 126, 133, 133, 151, 155, 163, 181, 192, 192, 192, 205, 215, 217, 221, 226, 239, 242, 242, 261, 261, 276, 309, 311, 401, 403, 409, 410, 428, 429, 461, 477, 489, 490, 509, 514, 541, 544, 550, 568, 571, 588, 592, 597, 868, 884, 886, 887, 1020, 1023, 1027, 1027, 1058, 1064, 1066, 1069, 1100, 1104, 1146, 1205], "highest_longitudinal_frequency_at_gamma_cm-1": 1216, "frequencies_at_zone_boundary_cm-1": {"q = (0, 1/2, 0)": [32, 32, 32, 32, 42, 42, 77, 77, 93, 93, 114, 114, 124, 124, 134, 134, 153, 153, 171, 171, 191, 191, 202, 202, 216, 216, 224, 224, 242, 242, 261, 261, 273, 273, 310, 310, 402, 402, 410, 410, 429, 429, 469, 469, 490, 490, 513, 513, 542, 542, 565, 565, 587, 587, 595, 595, 883, 883, 887, 887, 1024, 1024, 1027, 1027, 1065, 1065, 1071, 1071, 1102, 1102, 1204, 1204], "q = (0, 1/2, 1/2)": [40, 40, 62, 62, 74, 74, 77, 77, 97, 97, 100, 100, 128, 128, 128, 128, 158, 158, 161, 161, 200, 200, 210, 210, 217, 217, 221, 221, 232, 232, 250, 250, 301, 301, 304, 304, 406, 406, 407, 407, 443, 443, 453, 453, 506, 506, 506, 506, 542, 542, 550, 550, 579, 579, 596, 596, 870, 870, 887, 887, 1027, 1027, 1045, 1045, 1064, 1064, 1066, 1066, 1150, 1150, 1175, 1175], "q = (0, 0, 1/2)": [46, 46, 63, 63, 66, 66, 78, 78, 97, 97, 101, 101, 125, 125, 131, 131, 155, 155, 164, 164, 204, 204, 208, 208, 216, 216, 223, 223, 231, 231, 248, 248, 300, 300, 306, 306, 404, 404, 408, 408, 441, 441, 456, 456, 505, 505, 508, 508, 540, 540, 552, 552, 578, 578, 596, 596, 870, 870, 887, 887, 1027, 1027, 1046, 1046, 1063, 1063, 1067, 1067, 1150, 1150, 1175, 1175], "q = (1/2, 1/2, 1/2)": [54, 54, 58, 58, 78, 78, 80, 80, 97, 97, 100, 100, 116, 116, 125, 125, 188, 188, 188, 188, 205, 205, 210, 210, 227, 227, 230, 230, 250, 250, 255, 255, 285, 285, 291, 291, 377, 377, 378, 378, 428, 428, 431, 431, 517, 517, 519, 519, 552, 552, 556, 556, 582, 582, 602, 602, 869, 869, 886, 886, 1012, 1012, 1022, 1022, 1087, 1087, 1087, 1087, 1145, 1145, 1164, 1164], "q = (1/2, 0, 1/2)": [55, 55, 58, 58, 74, 74, 81, 81, 95, 95, 104, 104, 116, 116, 125, 125, 183, 183, 192, 192, 205, 205, 211, 211, 223, 223, 233, 233, 250, 250, 255, 255, 286, 286, 290, 290, 376, 376, 379, 379, 425, 425, 433, 433, 516, 516, 520, 520, 551, 551, 556, 556, 582, 582, 602, 602, 869, 869, 886, 886, 1012, 1012, 1022, 1022, 1085, 1085, 1090, 1090, 1143, 1143, 1165, 1165], "q = (1/2, 0, 0)": [59, 62, 63, 68, 69, 71, 72, 81, 84, 95, 104, 106, 119, 122, 133, 138, 172, 174, 194, 196, 199, 208, 216, 221, 224, 230, 232, 235, 238, 238, 256, 261, 281, 287, 315, 315, 363, 363, 390, 396, 420, 425, 429, 436, 496, 501, 524, 530, 544, 549, 550, 554, 586, 588, 598, 612, 869, 875, 879, 883, 1014, 1019, 1019, 1019, 1083, 1086, 1088, 1091, 1129, 1147, 1169, 1207], "q = (1/2, 1/2, 0)": [60, 60, 62, 62, 68, 68, 82, 82, 88, 88, 107, 107, 119, 119, 136, 136, 172, 172, 194, 194, 205, 205, 218, 218, 225, 225, 234, 234, 239, 239, 260, 260, 284, 284, 315, 315, 363, 363, 393, 393, 424, 424, 431, 431, 498, 498, 527, 527, 547, 547, 552, 552, 586, 586, 606, 606, 872, 872, 882, 882, 1016, 1016, 1020, 1020, 1086, 1086, 1089, 1089, 1133, 1133, 1192, 1192]}, "dispersion_cm-1": {"(ζ, 0, 0)": {"ζ = 0": [0, 0, 0, 42, 52, 60, 75, 77, 89, 95, 112, 116, 122, 126, 133, 133, 151, 163, 165, 181, 192, 192, 192, 205, 215, 217, 221, 230, 239, 242, 261, 261, 276, 291, 309, 313, 401, 403, 409, 419, 428, 436, 461, 477, 490, 492, 509, 514, 541, 545, 550, 568, 571, 588, 595, 597, 868, 885, 886, 887, 1020, 1023, 1027, 1029, 1058, 1064, 1069, 1100, 1101, 1146, 1205, 1209], "ζ = 1/4*": [39, 48, 50, 66, 78, 79, 85, 86, 93, 94, 96, 102, 112, 118, 136, 141, 164, 169, 172, 173, 195, 198, 203, 205, 221, 226, 229, 233, 233, 249, 263, 283, 286, 290, 297, 303, 382, 384, 397, 406, 429, 435, 442, 454, 492, 498, 518, 523, 542, 545, 552, 553, 580, 589, 598, 607, 868, 879, 882, 885, 1020, 1020, 1021, 1023, 1072, 1074, 1078, 1092, 1137, 1146, 1178, 1208], "ζ = 1/2": [59, 62, 63, 68, 69, 71, 72, 81, 84, 95, 104, 106, 119, 122, 133, 138, 172, 174, 194, 196, 199, 208, 216, 221, 224, 230, 232, 235, 238, 238, 256, 261, 281, 287, 315, 315, 363, 363, 390, 396, 420, 425, 429, 436, 496, 501, 524, 530, 544, 549, 550, 554, 586, 588, 598, 612, 869, 875, 879, 883, 1014, 1019, 1019, 1019, 1083, 1086, 1088, 1091, 1129, 1147, 1169, 1207]}, "(0, ζ, 0)": {"ζ = 0": [0, 0, 0, 42, 52, 60, 75, 79, 89, 95, 112, 116, 122, 126, 133, 134, 151, 155, 163, 181, 192, 192, 194, 205, 215, 219, 221, 226, 242, 242, 261, 261, 272, 276, 309, 311, 401, 403, 409, 410, 428, 429, 461, 477, 489, 490, 513, 514, 541, 544, 562, 568, 586, 588, 592, 597, 881, 884, 886, 887, 1023, 1024, 1027, 1027, 1064, 1066, 1069, 1073, 1101, 1104, 1204, 1205], "ζ = 1/4*": [17, 18, 22, 40, 46, 55, 75, 79, 90, 95, 112, 116, 123, 125, 133, 134, 152, 155, 165, 178, 190, 193, 197, 205, 215, 218, 222, 225, 242, 242, 261, 261, 273, 275, 309, 310, 401, 403, 409, 410, 428, 429, 463, 475, 489, 490, 513, 513, 541, 543, 563, 567, 586, 588, 593, 597, 882, 884, 886, 887, 1023, 1024, 1027, 1027, 1064, 1066, 1070, 1073, 1101, 1103, 1204, 1205], "ζ = 1/2": [32, 32, 32, 32, 42, 42, 77, 77, 93, 93, 114, 114, 124, 124, 134, 134, 153, 153, 171, 171, 191, 191, 202, 202, 216, 216, 224, 224, 242, 242, 261, 261, 273, 273, 310, 310, 402, 402, 410, 410, 429, 429, 469, 469, 490, 490, 513, 513, 542, 542, 565, 565, 587, 587, 595, 595, 883, 883, 887, 887, 1024, 1024, 1027, 1027, 1065, 1065, 1071, 1071, 1102, 1102, 1204, 1204]}, "(0, 0, ζ)": {"ζ = 0": [0, 0, 0, 42, 52, 60, 77, 77, 89, 95, 112, 116, 123, 126, 133, 133, 151, 156, 163, 181, 192, 192, 205, 214, 215, 217, 221, 229, 239, 242, 246, 261, 261, 276, 309, 319, 401, 403, 409, 412, 428, 437, 461, 477, 490, 509, 509, 514, 541, 550, 552, 568, 571, 588, 594, 597, 868, 886, 887, 891, 1020, 1023, 1027, 1046, 1058, 1064, 1069, 1078, 1101, 1146, 1171, 1205], "ζ = 1/4*": [30, 36, 45, 50, 62, 67, 77, 78, 84, 90, 110, 112, 124, 127, 130, 133, 152, 156, 161, 175, 193, 201, 207, 213, 214, 219, 222, 226, 231, 236, 248, 251, 278, 290, 310, 315, 402, 405, 407, 411, 431, 442, 455, 472, 495, 508, 509, 511, 539, 546, 552, 558, 574, 587, 593, 598, 869, 878, 884, 891, 1022, 1027, 1035, 1047, 1058, 1065, 1068, 1071, 1126, 1148, 1170, 1193], "ζ = 1/2": [46, 46, 63, 63, 66, 66, 78, 78, 97, 97, 101, 101, 125, 125, 131, 131, 155, 155, 164, 164, 204, 204, 208, 208, 216, 216, 223, 223, 231, 231, 248, 248, 300, 300, 306, 306, 404, 404, 408, 408, 441, 441, 456, 456, 505, 505, 508, 508, 540, 540, 552, 552, 578, 578, 596, 596, 870, 870, 887, 887, 1027, 1027, 1046, 1046, 1063, 1063, 1067, 1067, 1150, 1150, 1175, 1175]}}, "density_of_states": {"bin_width_cm-1": 100, "percent_of_modes": [14, 15, 18, 6, 8, 14, 2, 0, 6, 0, 11, 5, 0]}, "mean_frequency_cm-1": 451, "mean_frequency_by_element_cm-1": {"Ge": 174, "P": 646, "O": 507, "F": 366}, "debye_temperature_of_the_mean_frequency_K": 866, "widest_gap_cm-1": 256, "branch_groups": [{"branches": 16, "range_cm-1": [0, 143], "kinetic_energy_percent": {"Ge": 40, "O": 29, "F": 21, "P": 11}}, {"branches": 20, "range_cm-1": [150, 323], "kinetic_energy_percent": {"O": 45, "Ge": 25, "F": 21, "P": 10}}, {"branches": 8, "range_cm-1": [363, 477], "kinetic_energy_percent": {"O": 79, "F": 13}}, {"branches": 4, "range_cm-1": [489, 530], "kinetic_energy_percent": {"O": 68, "P": 18, "F": 13}}, {"branches": 8, "range_cm-1": [538, 612], "kinetic_energy_percent": {"O": 62, "P": 25}}, {"branches": 4, "range_cm-1": [868, 894], "kinetic_energy_percent": {"F": 56, "P": 32, "O": 11}}, {"branches": 12, "range_cm-1": [1011, 1216], "kinetic_energy_percent": {"O": 66, "P": 33}}], "zero_point_energy_meV_per_atom": 83.9, "vibrational_free_energy_meV_per_atom": {"50 K": 84, "100 K": 81, "200 K": 71, "298 K": 53, "600 K": -33, "1000 K": -199}, "vibrational_entropy_J_per_K_mol_atoms": {"50 K": 2.2, "100 K": 6.3, "200 K": 13.9, "298 K": 20.1, "600 K": 33.8, "1000 K": 45.5}, "isochoric_heat_capacity_J_per_K_mol_atoms": {"50 K": 3.9, "100 K": 8.2, "200 K": 13.8, "298 K": 17.1, "600 K": 21.8, "1000 K": 23.7}, "isochoric_specific_heat_at_298_K_J_per_g_K": 0.6, "mean_on_site_force_constant_N_per_m": {"Ge": 196, "P": 1042, "O": 356, "F": 242}, "rms_displacement_along_one_axis_at_298_K_Å": {"Ge": 0.116, "P": 0.101, "O": 0.126, "F": 0.146}, "rms_displacement_along_one_axis_at_0_K_Å": {"Ge": 0.046, "P": 0.045, "O": 0.064, "F": 0.069}, "rms_displacement_by_axis_at_298_K_Å": {"Ge": {"a": 0.113, "b": 0.123, "c": 0.111}, "P": {"a": 0.092, "b": 0.103, "c": 0.11}, "O": {"a": 0.115, "b": 0.127, "c": 0.137}, "F": {"a": 0.159, "b": 0.144, "c": 0.133}}}, "ground_state": {"method": "r²SCAN+rVV10", "program": "dft", "energy_above_hull_meV_per_atom": 0, "magnetic_order": "none"}, "notes_on_the_results": {"notes": ["For the interpolation, each force constant, apart from the dipoles' part, which is summed by Ewald's method, is shared among its pair's periodic images, with weights that fall as the seventh power of their distance, and the shares are then adjusted to meet Born and Huang's conditions of rotational invariance and zero stress. That leaves the modes at the superlattice's own wavevectors as they were calculated.", "Calculated apart, the lowest mode is 41 cm⁻¹ at q = (1/6, 0, −1/3), where the interpolation gives 34.", "The zone's boundary is listed only where a wave doubles the cell. The softest mode there has 45% of its kinetic energy on Ge, 28% on O and 18% on P.", "The displacements are rough, since they rest on long waves that slide layers, chains or molecules past one another.", "The dispersion's lines are in the reciprocal axes of the conventional cell, and run from Γ up to the wave that doubles the primitive cell. A point with * is interpolated, which is least sure for the lowest branches, and can make a real mode imaginary, or an imaginary one real. At ζ = 0 the longitudinal modes have their shift for that direction. On a superlattice under 10 Å across, a low mode with * can be off by half or more, as one was in our test of HfVGe."]}, "run_times": {"this_property": ["r²SCAN+rVV10 single point, 182 runs: from 8 s (24 atoms, 48 k-points) to 90 s (144 atoms, 6 k-points) on 16 vCPUs, summing to 70 min.", "r²SCAN+rVV10 single point (24 atoms, 36 k-points): 18 s on 4 vCPUs (AMD EPYC).", "r²SCAN DFPT permittivity and Born charges with their ground state (24 atoms, 30 k-points, further k-points of its own for the field's response): 19 s on 16 vCPUs (AMD EPYC).", "phonopy, phonon spectrum and thermal properties from given force constants (24 atoms): 7 s on 4 vCPUs (AMD EPYC).", "phonopy, phonon spectrum and thermal properties from given force constants (24 atoms): 65 s on 1 vCPU (Intel Xeon).", "phonopy, phonon density of states from given force constants (24 atoms): 18 s on 1 vCPU (Intel Xeon).", "phonopy, phonon dispersion from given force constants (24 atoms): 1 s on 1 vCPU (Intel Xeon).", "Together these used 19 vCPU-hours."]}}